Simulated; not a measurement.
{"film": "amorphous In–Ga–Zn oxide (In:Ga:Zn = 1:4:1)", "defect": "one F in place of an O", "series": "F atoms in place of O in amorphous In–Ga–Zn oxide (In:Ga:Zn = 1:4:1), from site to site", "method": "Plane-wave PAW DFT in our DFT code, at the one k-point (¼, ¼, ¼) and at the film's own fixed lattice. r²SCAN found the structures, with the middle of a smooth cutoff at 330 eV in the searches and then at 540 eV. HSE06, DD-PBE0 and HISS are single points at those structures, at 510 eV. DD-PBE0 has 1/ε∞ = 0.294 of exact exchange, by the film's calculated ε∞, and HISS is a double range-separated hybrid. An even number of electrons was relaxed without spin, and then tested for a lower magnetic state in r²SCAN, but not in the hybrids. \"HSE06, relaxed\" is no single point, but has each structure converged again in HSE06. At each charge DFT relaxed starting structures about the site. Where a first round of those gave a form of the wanted sort, with an even number of electrons, a learned potential proposed more. The lowest form of that sort was taken, which needn't be the lowest in the cell. Where hops were searched, it then settled, step by step, into any lower minimum that it reaches with its charge kept, either over less than 0.2 eV or, if that minimum is no hop away, by a way no higher than its lowest hop. The film wasn't annealed about it. At +1 it's the ion F⁻ at the chosen O's site, or within 2.5 Å of it. At −1, r²SCAN searched for a form that traps two further electrons on metals, of which one lies within 4.2 Å of that site or of the ion. Where there is none, or the level (+1/−1) lies over the conduction edge, it's a shallow donor as far as this search shows, and any such trap is at most metastable. Its starts had the ion at or beside its site, so that form and level are for an ion that has had no time to diffuse away. Parting into a neutral vacancy and a distant ion is often lower, and is estimated apart, where both were calculated. That adds the vacancy's formation energy to that of the added ion that is its cell's lowest in r²SCAN, with no interaction or barrier. Charge 0 wasn't searched, since all three traps of one electron that we tested gave it to the band in a larger cell. A hop moves the defect by over 1.5 Å, or changes which anions are bonded to each other. It keeps its charge all the way, and in r²SCAN has a barrier back of at least 0.15 eV. Ways on which the charge leaves for a band weren't aimed at, and don't count. A move of under 2.5 Å counts only if the ion both loses a metal and gains one. Changing places with an O was hardly searched. A hop may only cross the void that it's in, and leaving that can take several times as much, so the lowest doesn't show how mobile it is. Its hops were aimed at places between the film's atoms. Most leave its own site vacant, though an O may move in. Those by way of a second vacancy, which may be far lower, weren't searched. A hop's barrier is r²SCAN's highest saddle over the start, with no zero-point energy or correction for images. Where it has several, those within 0.1 eV of that one were tested too, and some lower ones, as where its prefactor is large. Its rate adds the waiting time over any of them that lengthens the wait by a quarter or more in some method. An untested one may still be the slowest. A rate is along that one way, and counts no time in any minimum but the start. A hop's end may fall further. A single hop may be undone, so these aren't the activation energies of diffusion. Climbing-image nudged elastic bands (NEBs) ran towards the likeliest neighbouring minima. A saddle was sought at each hump, and any that converged was relaxed down both sides, until saddles, or NEBs with no hump, joined the two ends, or a few rounds had run. The lowest hops found are given, with each sort of end in turn. Rates are from harmonic transition-state theory with quantum modes and no thermal expansion, times Skodje and Truhlar's tunnelling factor for a parabolic barrier. A prefactor is one saddle's rate divided by exp(−barrier/kT), so it includes the zero-point energy, which the barrier leaves out. Every method's rate has r²SCAN's prefactor, in which any other mode within 15 cm⁻¹ of zero counts as 15. The modes are the whole cell's, at the lower cutoff. Structures and charges are r²SCAN's. A way that was still unjoined after a few rounds of NEBs was dropped, unless those put it under every joined hop, in which case more were run. In, Ga and Zn count as bonded to O, F or N within 2.65, 2.35 and 2.5 Å, and to Cl within 0.35 more. Two anions are bonded within 2.1 Å, or 2.3 with Cl. A metal's count of O leaves out an added O₂. Its bond to O is broken or made if it passes that length by 0.15 Å on both sides.", "film's_making": "The film is modelled by 8 cubic, periodic and stoichiometric cells of 174 atoms, with no surface and no hydrogen of their own. A learned potential cooled each from a melt, at 10 K/ps from 1,900 to 700 K, at no pressure. r²SCAN relaxed the cells to zero pressure, though a cube keeps a shear stress of about 1 GPa, and aged them: it put a vacancy (neutral, and +2) or a proton at each O, or a hydride beside each metal atom, relaxed, undid that and relaxed again, and kept any form that was over 0.04 eV lower with no O–O or metal–metal bond. A wider search can still find lower ones. A sputtered or ALD film isn't made so, and its structure may differ.", "known_errors": "At 14 sites of seven such defects in two compositions, r²SCAN's search was repeated with about twice the starts and paths. Two, of F and Cl in an O's place, found lower starts and hadn't ended. Of the others' 14 lowest barriers, eight stayed within 0.05 eV, and six fell, by 3 to 23%, so a lower hop is often missed. Converged again in cells four times as large, in r²SCAN at the lower cutoff, 13 barriers moved by 0.06 eV (root mean square; 4% of their mean), and one of them by about 20%. Another, which moves 26 atoms, didn't converge there. At the same structures, 94 r²SCAN barriers, none of them O₂'s, differed in VASP by 0.05 eV (root mean square; 4% of their mean), and the oxide ion's by 9%. Against the RPA at the same structures, 131 barriers of F, Cl, N₂ and the oxide ion differed by 8% in r²SCAN, 4% in HSE06, 5% in DD-PBE0 and 14% in HISS (root mean squares, over their mean of 1.3 eV). These defects' prefactors weren't tested, and nor was the harmonic approximation.", "lab_check": "We know of no measured barrier or rate that is surely this defect's, so these values are unchecked.", "cell": {"atoms": "In12 Ga48 Zn12 O102", "side_Å": 12.95, "film's_density_g/cm³": 5.53}, "site": "cell 3, site 129 (InGa3), an O that was chosen at random, apart from its cell's others", "charges": [{"charge": "+1", "start": {"it_is": "a fluoride ion", "its_anions": [{"atom": "F", "its_metals_(and_how_many_O_each_has)": "Ga at 1.83 Å (3 O), Ga at 2.15 Å (5 O), In at 2.63 Å (5 O)", "Bader_charge_e": -0.79}]}, "search": "18 relaxations at neighbouring places, 21 NEBs and 12 saddles, some of which may be the same", "hops": [{"hop": "F moves to another place", "its_move_Å": 3.31, "its_metals": {"kept": "Ga", "lost": "InGa", "gained": "Ga"}, "from_its_site_at_the_start_and_the_end_Å": [0.4, 3.6], "an_O_ends_within_1_Å_of_where_it_was": false, "saddles_on_the_way": 1, "film's_change": {"furthest_move": "F by 3.31 Å", "move_over_0.5_Å": "1 F, 2 O and 1 In", "bonds_broken": "1 In–O", "bonds_made": "1 In–O and 1 Ga–O"}, "saddle": {"its_unstable_mode_moves_most": "O", "its_anions": [{"atom": "F", "its_metals_(and_how_many_O_each_has)": "Ga at 1.92 Å (3 O), In at 2.53 Å (5 O)", "Bader_charge_e": -0.81}], "moving_O's_metals": "Ga at 1.76 Å (3 O), Ga at 1.79 Å (4 O)", "atoms_within_3.5_Å_of_the_moving_O_xyz": "O 0.00 0.00 0.00; Ga 1.71 0.39 0.00; Ga -0.82 -1.58 0.14; F 2.24 -1.43 -0.31; O 1.48 2.02 1.00; O -1.80 -1.41 -1.46; O -1.63 2.27 -0.25; Ga -0.78 -0.82 -2.92; O -2.54 -1.69 0.89; O -0.02 -3.14 0.71; Ga -0.24 3.10 0.91; O 0.52 -2.24 -2.51; Ga -1.37 2.44 -2.04", "imaginary_wavenumber_cm⁻¹": 95}, "end": {"it_is": "a fluoride ion", "its_anions": [{"atom": "F", "its_metals_(and_how_many_O_each_has)": "Ga at 1.99 Å (3 O), Ga at 2.03 Å (4 O)", "Bader_charge_e": -0.79}]}, "end_over_the_start_eV": {"r²SCAN": 0.84, "HSE06": 0.87, "DD-PBE0": 0.91, "HISS": 1.03, "HSE06, relaxed": 0.87}, "barrier_eV": {"r²SCAN": 2.12, "HSE06": 2.16, "DD-PBE0": 2.19, "HISS": 2.29, "HSE06, relaxed": 2.16}, "barrier's_range_across_methods": {"eV": 0.17, "percent_of_their_mean": 8}, "repeats": [{"method": "r²SCAN in VASP 6.6.1, with its usual PAW potentials (In_d, Ga_d, Zn, O and F), at 600 eV and at the same k-point and structures. Where a filled level lies within 0.5 eV of the conduction edge, the lower of a singlet and a triplet is taken. A charged cell's PBEsol start warns of BRMIX, as it begins from neutral atoms.", "barrier_eV": 2.12}], "zero-point_change_eV": -0.01, "rates": {"100 °C": {"prefactor_THz": 7.8, "log10_of_the_rate_per_second": {"r²SCAN": -15.7, "HSE06": -16.3, "DD-PBE0": -16.7, "HISS": -18.0, "HSE06, relaxed": -16.3}, "range_in_decades": 2.3}, "250 °C": {"prefactor_THz": 7.9, "log10_of_the_rate_per_second": {"r²SCAN": -7.5, "HSE06": -7.9, "DD-PBE0": -8.2, "HISS": -9.1, "HSE06, relaxed": -7.9}, "range_in_decades": 1.7}, "400 °C": {"prefactor_THz": 7.9, "log10_of_the_rate_per_second": {"r²SCAN": -2.9, "HSE06": -3.3, "DD-PBE0": -3.5, "HISS": -4.2, "HSE06, relaxed": -3.3}, "range_in_decades": 1.3}}}], "barriers_of_the_other_hops_that_were_found,_in_r²SCAN_at_the_lower_cutoff_eV": [2.18, 2.34, 3.57], "notes": ["r²SCAN's search also met a minimum 0.67 eV under the start, with the defect 3.1 Å away and 2 of the atoms moved by over 0.5 Å."]}], "note_on_the_runs": "A run of rough relaxations has up to four, with the time of all and the steps of the longest.", "run_times": ["rough r²SCAN relaxations of a search, in our DFT code, 5 runs (174 atoms): 466 to 892 s each on 4 vCPUs (AMD EPYC).", "rough r²SCAN bands, with their saddles and descents, in our DFT code, 21 runs (174 atoms): 486 to 4,082 s each on 4 vCPUs (AMD EPYC, AMD EPYC 9755, Intel Xeon).", "r²SCAN saddle search and single point, in our DFT code (174 atoms): 369 s on 8 vCPUs (AMD EPYC 9755).", "single points in HSE06, DD-PBE0, HISS, with the search for lower states, in our DFT code, 2 runs (174 atoms): 41 to 42 s each on one H100.", "HSE06 saddle search and single point, in our DFT code (174 atoms): 30 s on one H100.", "r²SCAN relaxation and single point, in our DFT code (174 atoms): 297 s on 8 vCPUs (AMD EPYC 9755).", "HSE06 relaxation and single point, in our DFT code (174 atoms): 23 s on one H100.", "the whole cell's rough r²SCAN force constants, by finite differences, in our DFT code, 2 runs (174 atoms): 231 to 257 s each on one H100."]}